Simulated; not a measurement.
{"property": "how strain changes a point defect's energies", "host": "α-quartz", "formula": "SiO2", "defect": "C on a site of O paired with an interstitial H", "symbol": "C_O–H_i", "method": "Plane-wave PAW DFT, in a supercell of 144 sites with one k-point away from Γ, Gaussian smearing of 0.01 eV and no symmetry, at 0 K and without vibrations, dispersion or spin–orbit coupling. Each charge starts from its own lowest site, structure and spin, which a search of many sites, rebonded shapes and random moves had found in r²SCAN and HSE06, without strain and with an older build. HSE06 relaxed the atoms to 0.005 eV/Å without strain, and to 0.01 at each strain of the series. DD-r²SCAN and r²SCAN each moved the atoms again, without strain. Each method has its own lattice and elastic constants, and its cutoff's middle is 510 eV in HSE06, 570 eV in DD-r²SCAN and 570 eV in r²SCAN. DD-r²SCAN is a dielectric-dependent global hybrid on r²SCAN, whose 41.7% of exact exchange is the inverse of r²SCAN's optical permittivity. G₀W₀ gives only the slope of the host's gap, on r²SCAN's orbitals and lattice and among 4×4×2 k-points, and warned that its gap or screening isn't converged. Each relaxed cell was searched for lower electronic states, with an open shell's net spin held. A strained one starts from the unstrained structure and magnetic order, so another form may come lower under strain. Dipoles come from the stress less the perfect supercell's, averaged over the defect's own symmetry. Charged formation energies have Kumagai and Oba's correction, with r²SCAN's static permittivity and its slope in the strain. Their dipoles take the band edge's own slope, in place of the program's estimated offset.", "known_error": "Against measurements, and as a share of their mean size, HSE06 missed the volumes of 12 dopants in Si, Ge, GaAs and diamond by 20% on average, the pressure shifts of 16 levels in Si, Ge, GaAs and InP by 19%, and the traceless dipoles of 6 defects in Si and diamond by 26%, with every clear sign right. Most of those levels' shifts are largely the band's own. No other host was checked, and so no oxide or nitride.", "definitions": "Strain and stress are positive in tension. The conventional cell's a lies along x and its b in the plane of x and y, and tensors are listed as xx, yy, zz, yz, xz and xy. The elastic dipole is minus the formation energy's slope in the strain, with the atoms' chemical potentials fixed. The relaxation volume is that energy's slope in the pressure, where 1 Å³ is 6.24 meV/GPa. It's the crystal's change of volume at a fixed number of sites. An atom's listed neighbours are only its nearest, and may leave out bonds that are over about a tenth longer. A charged defect's values depend on where its electrons go, and have the Fermi level tied to the valence band's top unless they name the conduction band. Where a strain splits either edge, dipoles and slopes take its mean, while the series takes the highest valence state and the lowest conduction one. Under biaxial strain the crystal is a film on the named plane with a free face, and under uniaxial stress a bar along the named direction with free sides, both by linear elasticity. Slopes are for the printed orientation under each equivalent plane or direction. The series takes at each sign the one that lowers the energy most, as if the defect could turn. Each charge is oriented and turned by itself, so the difference of two charges' printed slopes needn't be a level's. The values hold only for the printed form and its copies under the host's symmetry. Any form on an unlike site or along an unlike bond wasn't strained, though it can lie close in energy and have slopes of the other sign.", "notes": ["In this host relaxation volumes, and the slopes that follow from them, can depend on the supercell's size. In r²SCAN a larger supercell changed 5 of 14 tested states' relaxation volumes in this host by 12 to 26%.", "A charged state's volume from the pressure series' energies is rough in this host. A level that involves a strongly relaxed state can depend on the cell. ", "All the methods share a supercell and k-point that needn't have the host's symmetry. Where an unpaired electron has nearly equal orbitals to choose from, that can pick one or turn the dipole.", "At a biaxial strain of +2% in HSE06, the charge +1 may have changed its form, as an atom moved 0.32 Å."], "host_crystal": {"space_group": "P3_221", "a_b_c_Å": {"HSE06": [4.982, 4.982, 5.467], "DD-r²SCAN": [4.904, 4.904, 5.392], "r²SCAN": [4.919, 4.919, 5.416]}, "volume_per_atom_Å3": {"HSE06": 13.06, "DD-r²SCAN": 12.48, "r²SCAN": 12.61}, "bulk_modulus_GPa": {"HSE06": 32, "DD-r²SCAN": 36, "r²SCAN": 38}, "elastic_constants_in_HSE06_GPa": {"C11": 87, "C12": -3, "C13": 7, "C14": 20, "C24": -20, "C33": 94, "C44": 55, "C56": 20, "C66": 45}, "band_gap_eV": {"HSE06": 7.7, "DD-r²SCAN": 10.63, "r²SCAN": 6.61}, "gap_under_pressure_meV_per_GPa": {"HSE06": 105.0, "DD-r²SCAN": 129.0, "r²SCAN": 93.1, "G₀W₀": 77.2}, "dipole_to_add_per_unit_charge_for_the_conduction_band_in_HSE06_eV": [3.5, 3.5, 3.0, 0.0, 0.0, 0.0]}, "states": [{"charge": 1, "net_spin_μB": 0, "structure_in_HSE06": {"point_group_within_0.1_Å": "1", "in_words": "One C has 1 H at 1.09 Å and 2 Si at 1.89 Å, and lies 0.28 Å from a site of O, which in the perfect crystal has 2 neighbours at a mean 1.61 Å. One H lies between the sites, with 1 C at 1.09 Å.", "nearest_atoms_Å": ["C 0.51 0.07 0.19", "H -0.51 -0.07 -0.19", "Si 1.77 -1.10 -0.57", "Si 0.63 1.48 1.44"]}, "Bader_charges_and_volumes_in_HSE06": "C -1.01 e and 16.5 Å³; H +0.18 e and 4.6 Å³; the perfect host's O -1.68 e and 18.2 Å³; the perfect host's Si +3.35 e and 2.7 Å³", "elastic_dipole_eV": {"HSE06": [-0.4, 1.7, 1.5, 1.7, 0.4, -0.9], "DD-r²SCAN": [-0.4, 1.6, 1.4, 2.0, 0.3, -1.2], "r²SCAN": [-0.3, 1.9, 1.4, 1.8, 0.8, -0.9]}, "relaxation_volume_Å3": {"HSE06": 4.4, "DD-r²SCAN": 3.7, "r²SCAN": 4.0}, "relaxation_volume_with_the_Fermi_level_at_the_conduction_band_Å3": {"HSE06": 21.3, "DD-r²SCAN": 24.3, "r²SCAN": 18.9}, "slopes_of_the_formation_energy": {"meV_per_%_of_biaxial_strain": {"(0 0 1)": {"HSE06": -11, "DD-r²SCAN": -9, "r²SCAN": -13}}, "meV_per_%_of_strain_under_uniaxial_stress": {"[1 0 0]": {"HSE06": 12, "DD-r²SCAN": 16, "r²SCAN": 13}, "[1 1 0]": {"HSE06": -5, "DD-r²SCAN": -1, "r²SCAN": -3}, "[0 1 0]": {"HSE06": -23, "DD-r²SCAN": -26, "r²SCAN": -27}}}}, {"charge": 0, "net_spin_μB": 1, "structure_in_HSE06": {"point_group_within_0.04_Å": "1", "in_words": "One C has 1 H at 1.08 Å and 2 Si at 1.81 Å, and lies 0.24 Å from a site of O, which in the perfect crystal has 2 neighbours at a mean 1.61 Å. One H lies between the sites, with 1 C at 1.08 Å. The largest moments, in μB, are 0.68 on C.", "nearest_atoms_Å": ["C -0.15 -0.50 0.15", "H 0.15 0.50 -0.15", "Si -1.73 -1.00 -0.57", "Si 0.97 -1.25 1.36"]}, "Bader_charges_and_volumes_in_HSE06": "C -1.55 e and 19.1 Å³; H +0.08 e and 5.2 Å³", "elastic_dipole_eV": {"HSE06": [4.3, 0.1, 1.9, 0.3, 2.5, 0.6], "DD-r²SCAN": [4.8, 0.3, 2.3, 0.2, 2.7, 0.6], "r²SCAN": [4.7, 0.5, 2.4, 0.0, 2.5, 0.5]}, "relaxation_volume_Å3": {"HSE06": 10.6, "DD-r²SCAN": 10.9, "r²SCAN": 10.7}, "slopes_of_the_formation_energy": {"meV_per_%_of_biaxial_strain": {"(0 0 1)": {"HSE06": -41, "DD-r²SCAN": -47, "r²SCAN": -46}}, "meV_per_%_of_strain_under_uniaxial_stress": {"[1 0 0]": {"HSE06": -40, "DD-r²SCAN": -45, "r²SCAN": -44}, "[1 1 0]": {"HSE06": -6, "DD-r²SCAN": -4, "r²SCAN": -5}, "[0 1 0]": {"HSE06": -12, "DD-r²SCAN": -11, "r²SCAN": -10}}}}, {"charge": -1, "net_spin_μB": 0, "structure_in_HSE06": {"point_group_within_0.1_Å": "1", "in_words": "One C has 1 H at 1.08 Å and 2 Si at 1.73 Å, and lies 0.25 Å from a site of O, which in the perfect crystal has 2 neighbours at a mean 1.61 Å. One H lies between the sites, with 1 C at 1.08 Å.", "nearest_atoms_Å": ["C -0.08 -0.53 0.06", "H 0.08 0.53 -0.06", "Si -1.63 -1.00 -0.55", "Si 0.94 -1.21 1.28"]}, "Bader_charges_and_volumes_in_HSE06": "C -2.17 e and 21.9 Å³; H +0.01 e and 5.6 Å³", "elastic_dipole_eV": {"HSE06": [5.5, 1.2, 1.4, 1.3, 3.1, 1.1], "DD-r²SCAN": [5.8, 1.7, 1.6, 1.4, 3.2, 1.2], "r²SCAN": [5.7, 1.9, 1.8, 1.2, 3.0, 1.1]}, "relaxation_volume_Å3": {"HSE06": 14.0, "DD-r²SCAN": 14.1, "r²SCAN": 13.7}, "relaxation_volume_with_the_Fermi_level_at_the_conduction_band_Å3": {"HSE06": -2.8, "DD-r²SCAN": -6.5, "r²SCAN": -1.2}, "slopes_of_the_formation_energy": {"meV_per_%_of_biaxial_strain": {"(0 0 1)": {"HSE06": -65, "DD-r²SCAN": -73, "r²SCAN": -72}}, "meV_per_%_of_strain_under_uniaxial_stress": {"[1 0 0]": {"HSE06": -49, "DD-r²SCAN": -49, "r²SCAN": -48}, "[1 1 0], [0 1 0]": {"HSE06": -22, "DD-r²SCAN": -22, "r²SCAN": -21}}}}], "levels": [{"transition": "(+1/0)", "above_the_valence_band_eV": {"HSE06": 1.56, "DD-r²SCAN": 3.08, "r²SCAN": 0.76}, "growth_of_its_distance_from_the_valence_band_meV_per_GPa": {"HSE06": 38, "DD-r²SCAN": 45, "r²SCAN": 42}, "growth_of_its_distance_from_the_conduction_band_meV_per_GPa": {"HSE06": 67, "DD-r²SCAN": 84, "r²SCAN": 51}}, {"transition": "(0/-1)", "above_the_valence_band_eV": {"HSE06": 5.13, "DD-r²SCAN": 7.08, "r²SCAN": 4.33}, "growth_of_its_distance_from_the_valence_band_meV_per_GPa": {"HSE06": 22, "DD-r²SCAN": 20, "r²SCAN": 19}, "growth_of_its_distance_from_the_conduction_band_meV_per_GPa": {"HSE06": 83, "DD-r²SCAN": 109, "r²SCAN": 74}}], "agreement_of_the_methods": "Each of the defect's volumes and slopes has 3 methods. Of the 18 that aren't close to zero, they agree on every sign, and their range is a median 14% of the largest size. They agree on the order of the charges' volumes.", "series_in_HSE06": {"hydrostatic_pressure": {"volume_change_%": [-1.5, 0.0, 1.5], "pressure_GPa": [0.52, 0.0, -0.45], "band_gap_eV": [7.754, 7.702, 7.649], "charge_+1": {"change_in_formation_energy_meV": [13, 0, -9], "the_same_at_the_conduction_band_meV": [65, 0, -62], "mean_distance_from_C_to_its_1_nearest_H_Å": [1.093, 1.094, 1.095], "mean_distance_from_H_to_its_1_nearest_C_Å": [1.093, 1.094, 1.095]}, "charge_0": {"change_in_formation_energy_meV": [33, 0, -30], "mean_distance_from_C_to_its_1_nearest_H_Å": [1.085, 1.085, 1.086], "mean_distance_from_H_to_its_1_nearest_C_Å": [1.085, 1.085, 1.086]}, "charge_-1": {"change_in_formation_energy_meV": [42, 0, -43], "mean_distance_from_C_to_its_1_nearest_H_Å": [1.083, 1.084, 1.084], "mean_distance_from_H_to_its_1_nearest_C_Å": [1.083, 1.084, 1.084]}, "(+1/0)_above_the_valence_band_eV": [1.576, 1.557, 1.535], "(0/-1)_above_the_valence_band_eV": [5.142, 5.133, 5.119]}, "biaxial_strain_on_(0 0 1)": {"strain_%": [-2.0, -1.0, 0.0, 1.0, 2.0], "stress_GPa": [-1.82, -0.88, 0.0, 0.78, 1.53], "volume_change_per_unit_strain": 1.85, "band_gap_eV": [7.834, 7.768, 7.702, 7.633, 7.55], "rise_of_the_valence_top_beyond_its_mean_slope_meV": [-1, -1, 0, 4, 21], "charge_+1": {"change_in_formation_energy_meV": [17, 9, 0, -7, -2], "the_same_at_the_conduction_band_meV": [148, 75, 0, -77, -154], "mean_distance_from_C_to_its_1_nearest_H_Å": [1.093, 1.093, 1.094, 1.095, 1.096], "mean_distance_from_H_to_its_1_nearest_C_Å": [1.093, 1.093, 1.094, 1.095, 1.096]}, "charge_0": {"change_in_formation_energy_meV": [88, 42, 0, -39, -73], "mean_distance_from_C_to_its_1_nearest_H_Å": [1.084, 1.084, 1.085, 1.086, 1.087], "mean_distance_from_H_to_its_1_nearest_C_Å": [1.084, 1.084, 1.085, 1.086, 1.087]}, "charge_-1": {"change_in_formation_energy_meV": [133, 66, 0, -67, -145], "mean_distance_from_C_to_its_1_nearest_H_Å": [1.082, 1.083, 1.084, 1.085, 1.085], "mean_distance_from_H_to_its_1_nearest_C_Å": [1.082, 1.083, 1.084, 1.085, 1.085]}, "(+1/0)_above_the_valence_band_eV": [1.628, 1.59, 1.557, 1.525, 1.486], "(0/-1)_above_the_valence_band_eV": [5.177, 5.156, 5.133, 5.105, 5.061]}, "uniaxial_stress_along_[1 0 0]_unless_another_is_named": {"strain_%": [-1.0, 0.0, 1.0], "stress_GPa": [-0.8, 0.0, 0.8], "volume_change_per_unit_strain": 0.89, "band_gap_eV": [7.733, 7.702, 7.657], "rise_of_the_valence_top_beyond_its_mean_slope_meV": [0, 0, 13], "charge_+1": {"direction": ["[1 0 0]", null, "[0 1 0]"], "change_in_formation_energy_meV": [-13, 0, -12], "the_same_at_the_conduction_band_meV": [18, 0, -57], "mean_distance_from_C_to_its_1_nearest_H_Å": [1.094, 1.094, 1.095], "mean_distance_from_H_to_its_1_nearest_C_Å": [1.094, 1.094, 1.095]}, "charge_0": {"direction": ["[1 1 0]", null, "[1 0 0]"], "change_in_formation_energy_meV": [6, 0, -40], "mean_distance_from_C_to_its_1_nearest_H_Å": [1.085, 1.085, 1.086], "mean_distance_from_H_to_its_1_nearest_C_Å": [1.085, 1.085, 1.086]}, "charge_-1": {"direction": ["[0 1 0]", null, "[1 0 0]"], "change_in_formation_energy_meV": [23, 0, -62], "mean_distance_from_C_to_its_1_nearest_H_Å": [1.084, 1.084, 1.084], "mean_distance_from_H_to_its_1_nearest_C_Å": [1.084, 1.084, 1.084]}, "(+1/0)_above_the_valence_band_eV": [1.575, 1.557, 1.528], "(0/-1)_above_the_valence_band_eV": [5.15, 5.133, 5.11]}}, "run_times": ["HSE06 relaxation and search for lower states of the perfect supercell, in the DFT code (144 atoms): 24 s on one H200.", "HSE06 relaxation and search for lower states, in the DFT code, 3 runs (145 atoms): 22 to 25 s each on one H200.", "HSE06 relaxations and searches for lower states under strain of the perfect supercell, in the DFT code, 2 runs (144 atoms): 36 to 37 s each on one H100.", "HSE06 relaxations and searches for lower states under strain of the perfect supercell, in the DFT code, 3 runs (144 atoms): 38 to 68 s each on one H200.", "HSE06 relaxations and searches for lower states under strain, in the DFT code, 3 runs (145 atoms): 111 to 143 s each on one H200.", "DD-r²SCAN relaxation and search for lower states of the perfect supercell, in the DFT code (144 atoms): 47 s on one H200.", "DD-r²SCAN relaxation and search for lower states, in the DFT code, 3 runs (145 atoms): 32 to 59 s each on one H200.", "r²SCAN relaxation and search for lower states of the perfect supercell, in the DFT code (144 atoms): 97 s on 8 vCPUs (AMD EPYC).", "r²SCAN relaxation and search for lower states, in the DFT code, 3 runs (145 atoms): 184 to 416 s each on 8 vCPUs (Intel Xeon)."]}